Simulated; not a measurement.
{"material": "R-3m NaRhO₂(0001) on I4/mmm Ba₄As₂O(001)", "family": "junctions of semiconductors and insulators", "design": {"substrate": "Ba4As2O", "film": "NaRhO2", "fit": 1}, "method": "One abrupt interface between two stoichiometric slabs in vacuum, at 0 K, with the film strained to the substrate. Indices are on the axes of each space group's standard setting. Each crystal was relaxed beforehand in r²SCAN+rVV10 in VASP. The learned potential PET-MAD ranked its faces and endings, and with D3 chose the arrangement, and but for magnetic metals and some other magnets set the film's thinning and inner displacements and each slab's far face, which DFT holds as they are. r²SCAN+rVV10 in our DFT code (PAW, 480 eV, dipole correction) relaxed up to 6 Å on each side of the interface, and the same atoms of each slab alone, for up to three pairs of endings. The values are those of the pair with the highest work of separation less the cost of its two cuts, which is the potential's less what the bare slabs gain in DFT. Band edges are those of the unstrained bulk crystals in HSE06, plus any spin–orbit shift from r²SCAN in VASP, lined up by the atoms' potentials in each slab's middle, and followed to the interface along any field there.", "check_against_measurements": {"summary": "The valence offsets were compared with published measurements on 103 pairs, whatever face was measured, and the conduction offsets on 40, many of them derived from measured gaps. They were 0.91 and 0.93 eV off (root mean square). Half of the valence offsets were within 0.38 eV, but 19 missed by over 1 eV, and the worst by 3.9 eV. Sorted afterwards, those with a face that is said to be made neutral by a partly filled plane, or with a warning of a field, did no better than predicting no change, and those with a gap of over 6 eV were about 1.2 eV off. The work and the dipole are unchecked. About a fifth of the library was added after this comparison: most of its magnets, ordered alloys and semimetals, every crystal of over 24 atoms, and those with Pr, Nd or a noble gas.", "properties": {"valence offset": {"bar": "missed, with a mean error in a change of 0.92 eV, against a bar of 0.35 and 1.76 for predicting no change", "least_change_taken_as_resolved": "0.95 eV"}, "conduction offset": {"bar": "missed, with a mean error in a change of 0.70 eV, against a bar of 0.35 and 1.42 for predicting no change", "least_change_taken_as_resolved": "0.95 eV"}}}, "known_limit": "Our DFT code often warns that a k-mesh, which is shifted off Γ, lacks the crystal's symmetry. For 107 bulk crystals with that warning, the HSE06 gaps were within 0.1 eV of VASP's. Its effect on the slabs is untested.", "warnings": ["Nothing tests how far the two crystals would react in time, or whether this interface could be grown. Other faces, endings or oxygen contents can give very different values."], "caution": "Some of these results are doubtful; see the notes after them.", "substrate": {"formula": "Ba4As2O", "space_group": "I4/mmm", "lattice_lengths_A": [5.136, 5.136, 17.242], "face": "(001)", "cells_in_the_ending": 1, "outer_planes_before_relaxing": "Ba, As at 0.7 Å", "on_the_relaxed_bare_face": "each element's outermost atom lies at a depth of 0.0 Å for Ba, 0.7 Å for As and 2.5 Å for O", "hse06_gap_eV": 1.13, "r2scan_rvv10_gap_without_spin_orbit_coupling_eV": 0.94, "spin_orbit_coupling_included": true, "bare_ionisation_energy_eV": 3.28, "bare_electron_affinity_eV": 2.14}, "film": {"formula": "NaRhO2", "space_group": "R-3m", "lattice_lengths_A": [3.111, 3.111, 15.156], "face": "(0001)", "cells_in_the_ending": 2, "outer_planes_before_relaxing": "Na, O₂ at 1.5 Å, Rh₂ at 2.5 Å", "on_the_relaxed_bare_face": "each element's outermost atom lies at a depth of 0.0 Å for Na, 1.3 Å for O and 2.4 Å for Rh", "note": "The lattice lengths are the unstrained crystal's, and the bare levels the strained film's.", "hse06_gap_eV": 3.25, "r2scan_rvv10_gap_without_spin_orbit_coupling_eV": 1.73, "spin_orbit_coupling_included": true, "bare_ionisation_energy_eV": 3.24, "bare_electron_affinity_eV": -0.0}, "fit": "10 cells of NaRhO₂(0001) on 3 of Ba₄As₂O(001), with [1-100] along [010], in 79.1 Å² and 223 atoms; the film is strained by −0.9% and −4.7% in the plane and +3.3% along its normal", "values": {"valence_offset_eV": -0.62, "conduction_offset_eV": 1.49, "work_of_separation_J_per_m2": 1.0, "shortest_distance_across_A": 2.62, "interface_dipole_eV": -0.66, "alignment": "straddling (type I), with the lower conduction edge in Ba₄As₂O and the higher valence edge in Ba₄As₂O"}, "standard_errors": {}, "definitions": {"valence_offset_eV": "The film's valence edge less the substrate's.", "conduction_offset_eV": "The film's conduction edge less the substrate's.", "work_of_separation_J_per_m2": "The energy to part the interface into two relaxed slabs, with the film still strained.", "shortest_distance_across_A": "The shortest distance between an atom of the substrate and one of the film.", "interface_dipole_eV": "How far joining raises the film's levels against the substrate's, from where a common vacuum level puts them."}, "search": ["the learned potential PET-MAD, with D3's dispersion, relaxed 32 placings, and has a work of separation of 1.20 J/m² for this one", "Ba₄As₂O ends, before relaxing and in one cell of its face, in Ba, As at 0.7 Å", "NaRhO₂(0001) is made neutral by a partly filled outer plane, and ends, before relaxing and in 2 cells of its face, in Na, O₂ at 1.5 Å, Rh₂ at 2.5 Å"], "other_endings": [], "bonding": "shortest distance across 2.62 Å (Na–As, the film's atom first); contacts within 1.17 times their covalent radii and 0.7 Å of both atoms' shortest: Na–As 6.3 per nm² at 2.62–2.96 Å, O–Ba 6.3 per nm² at 2.89–3.03 Å, Na–Ba 10.1 per nm² at 3.10–3.28 Å", "structure": {"cell_A": [[5.136, 0.0, 0.0], [0.0, 15.408, 0.0], [0.0, 0.0, 60.48]], "symbols": "Ba As Ba Ba O As Ba Ba As Ba Ba O As Ba Ba As Ba Ba O As Ba Ba As Ba Ba O As Ba Ba As Ba Ba O As Ba Ba As Ba Ba O As Ba Ba As Ba Ba O As Ba Ba As Ba Ba O As Ba Ba As Ba Ba O As Ba Na O O Rh Rh O O Na Na O O Rh Rh O O Na Na O O Rh Rh O O Na Na O O Rh Rh O O Na Na O O Rh Rh O O Na Na O O Rh Rh O O Na Na O O Rh Rh O O Na Na O O Rh Rh O O Na Na O O Rh Rh O O Na Na O O Rh Rh O O Na Na O O Rh Rh O O Na Na O O Rh Rh O O Na Na O O Rh Rh O O Na Na O O Rh Rh O O Na Na O O Rh Rh O O Na Na O O Rh Rh O O Na Na O O Rh Rh O O Na Na O O Rh Rh O O Na Na O O Rh Rh O O Na Na O O Rh Rh O O Na", "substrate_atoms": 63, "positions_from_the_learned_potential_A": [[0.0, 0.01, 7.51], [2.56, 2.57, 8.25], [2.57, 0.0, 10.49], [5.13, 2.57, 10.49], [0.0, 0.0, 10.08], [2.57, 2.57, 12.98], [0.0, 0.0, 13.66], [2.57, 2.57, 16.24], [0.0, 0.0, 16.92], [0.0, 2.57, 19.26], [2.57, 0.0, 19.26], [2.57, 2.57, 19.26], [0.0, 0.0, 21.6], [2.57, 2.57, 22.28], [0.0, 0.0, 24.86], [2.57, 2.57, 25.54], [2.58, 15.41, 28.24], [0.01, 2.55, 28.13], [0.02, 15.4, 28.71], [2.58, 2.74, 30.21], [0.07, 15.38, 31.51], [0.0, 5.15, 7.51], [2.56, 7.7, 8.25], [2.57, 5.14, 10.49], [5.13, 7.71, 10.49], [0.0, 5.14, 10.08], [2.57, 7.7, 12.98], [0.0, 5.14, 13.66], [2.57, 7.7, 16.24], [0.0, 5.14, 16.92], [0.0, 7.7, 19.26], [2.57, 5.14, 19.26], [2.57, 7.7, 19.26], [0.0, 5.14, 21.6], [2.57, 7.7, 22.28], [0.0, 5.14, 24.86], [2.57, 7.7, 25.54], [2.58, 5.1, 27.95], [0.0, 7.7, 27.84], [0.01, 5.18, 28.4], [2.56, 7.71, 30.04], [0.02, 5.42, 31.07], [0.0, 10.29, 7.51], [2.56, 12.84, 8.25], [2.57, 10.27, 10.49], [5.13, 12.85, 10.49], [0.0, 10.28, 10.08], [2.57, 12.84, 12.98], [0.0, 10.27, 13.66], [2.57, 12.84, 16.24], [0.0, 10.27, 16.92], [0.0, 12.84, 19.26], [2.57, 10.27, 19.26], [2.57, 12.84, 19.26], [0.0, 10.27, 21.6], [2.57, 12.84, 22.28], [0.0, 10.27, 24.86], [2.57, 12.84, 25.54], [2.58, 10.3, 27.94], [0.01, 12.85, 28.12], [0.01, 10.23, 28.39], [2.57, 12.65, 30.21], [0.02, 9.99, 31.05], [3.27, 9.21, 52.97], [4.98, 9.21, 51.59], [2.43, 7.67, 51.62], [1.58, 9.21, 50.55], [4.16, 7.67, 50.52], [3.31, 9.21, 49.43], [0.77, 7.67, 49.45], [2.49, 7.67, 47.94], [5.05, 9.21, 47.94], [4.21, 7.67, 46.42], [1.64, 9.21, 46.42], [0.8, 7.67, 45.34], [3.37, 9.21, 45.34], [2.53, 7.67, 44.26], [5.1, 9.21, 44.26], [1.66, 9.21, 42.73], [4.23, 7.67, 42.73], [3.35, 9.21, 41.2], [0.78, 7.67, 41.2], [5.08, 9.21, 40.12], [2.51, 7.67, 40.12], [1.68, 9.21, 39.04], [4.24, 7.67, 39.04], [0.85, 7.67, 37.53], [3.4, 9.21, 37.52], [2.57, 7.68, 36.01], [0.01, 9.19, 36.01], [4.31, 7.67, 34.91], [1.73, 9.22, 34.92], [0.88, 7.67, 33.85], [3.5, 9.26, 33.83], [2.65, 7.68, 32.65], [3.27, 12.29, 52.97], [4.98, 12.29, 51.59], [2.43, 10.75, 51.62], [1.58, 12.3, 50.55], [4.16, 10.75, 50.52], [3.31, 12.3, 49.43], [0.77, 10.76, 49.45], [2.49, 10.75, 47.94], [5.05, 12.3, 47.94], [4.21, 10.76, 46.42], [1.64, 12.3, 46.42], [0.8, 10.75, 45.34], [3.37, 12.3, 45.34], [2.53, 10.75, 44.26], [5.1, 12.3, 44.26], [1.66, 12.3, 42.73], [4.23, 10.75, 42.73], [3.35, 12.3, 41.2], [0.78, 10.76, 41.2], [5.08, 12.3, 40.12], [2.51, 10.75, 40.12], [1.68, 12.3, 39.04], [4.24, 10.75, 39.04], [0.84, 10.75, 37.53], [3.4, 12.29, 37.54], [2.56, 10.76, 36.02], [5.12, 12.31, 36.05], [4.31, 10.75, 34.96], [1.71, 12.3, 34.95], [0.87, 10.75, 33.83], [3.49, 12.29, 33.95], [2.62, 10.91, 32.56], [3.27, 15.38, 52.97], [4.98, 15.38, 51.59], [2.43, 13.84, 51.62], [1.58, 15.38, 50.55], [4.16, 13.84, 50.52], [3.31, 15.38, 49.43], [0.77, 13.84, 49.45], [2.49, 13.83, 47.94], [5.05, 15.38, 47.94], [4.21, 13.84, 46.42], [1.64, 15.38, 46.42], [0.8, 13.84, 45.34], [3.37, 15.38, 45.34], [2.53, 13.84, 44.26], [5.1, 15.38, 44.26], [1.66, 15.38, 42.73], [4.23, 13.84, 42.73], [3.35, 15.38, 41.2], [0.78, 13.84, 41.2], [5.08, 15.38, 40.12], [2.51, 13.84, 40.12], [1.68, 15.38, 39.04], [4.24, 13.84, 39.04], [0.84, 13.84, 37.54], [3.41, 15.38, 37.53], [2.56, 13.83, 36.03], [0.03, 15.38, 36.03], [4.31, 13.84, 34.95], [1.74, 15.38, 34.93], [0.87, 13.87, 33.85], [3.51, 15.38, 33.79], [2.64, 13.71, 32.64], [3.27, 3.05, 52.97], [4.98, 3.05, 51.59], [2.43, 1.51, 51.62], [1.58, 3.05, 50.55], [4.16, 1.51, 50.52], [3.31, 3.05, 49.43], [0.77, 1.51, 49.45], [2.49, 1.51, 47.94], [5.05, 3.05, 47.94], [4.21, 1.51, 46.42], [1.64, 3.05, 46.42], [0.8, 1.51, 45.34], [3.37, 3.05, 45.34], [2.53, 1.51, 44.26], [5.1, 3.05, 44.26], [1.66, 3.05, 42.73], [4.23, 1.51, 42.73], [3.35, 3.05, 41.2], [0.78, 1.51, 41.2], [5.08, 3.05, 40.12], [2.51, 1.51, 40.12], [1.68, 3.05, 39.04], [4.24, 1.51, 39.04], [0.84, 1.51, 37.54], [3.4, 3.05, 37.54], [2.56, 1.52, 36.03], [5.12, 3.04, 36.05], [4.31, 1.51, 34.95], [1.71, 3.05, 34.95], [0.87, 1.48, 33.85], [3.49, 3.06, 33.95], [2.64, 1.64, 32.63], [3.27, 6.13, 52.97], [4.98, 6.13, 51.59], [2.43, 4.59, 51.62], [1.58, 6.13, 50.55], [4.16, 4.59, 50.52], [3.31, 6.13, 49.43], [0.77, 4.59, 49.45], [2.49, 4.59, 47.94], [5.05, 6.13, 47.94], [4.21, 4.59, 46.42], [1.64, 6.13, 46.42], [0.8, 4.59, 45.34], [3.37, 6.13, 45.34], [2.53, 4.59, 44.26], [5.1, 6.13, 44.26], [1.66, 6.13, 42.73], [4.23, 4.59, 42.73], [3.35, 6.13, 41.2], [0.78, 4.59, 41.2], [5.08, 6.13, 40.12], [2.51, 4.59, 40.12], [1.68, 6.13, 39.04], [4.24, 4.59, 39.04], [0.83, 4.6, 37.53], [3.4, 6.14, 37.52], [2.56, 4.59, 36.02], [0.01, 6.16, 36.01], [4.31, 4.6, 34.96], [1.73, 6.13, 34.92], [0.87, 4.6, 33.83], [3.5, 6.09, 33.82], [2.62, 4.44, 32.56]], "relaxed_positions_A": [[0.0, 0.01, 7.51], [2.56, 2.57, 8.25], [2.57, 0.0, 10.49], [5.13, 2.57, 10.49], [0.0, 0.0, 10.08], [2.57, 2.57, 12.98], [0.0, 0.0, 13.66], [2.57, 2.57, 16.24], [0.0, 0.0, 16.92], [0.0, 2.57, 19.26], [2.57, 0.0, 19.26], [2.57, 2.57, 19.26], [0.0, 0.0, 21.6], [2.57, 2.57, 22.28], [0.0, 0.0, 24.86], [2.57, 2.57, 25.54], [2.58, 15.41, 28.24], [0.0, 2.55, 28.14], [0.02, 15.4, 28.67], [2.57, 2.73, 30.18], [0.08, 15.38, 31.47], [0.0, 5.15, 7.51], [2.56, 7.7, 8.25], [2.57, 5.14, 10.49], [5.13, 7.71, 10.49], [0.0, 5.14, 10.08], [2.57, 7.7, 12.98], [0.0, 5.14, 13.66], [2.57, 7.7, 16.24], [0.0, 5.14, 16.92], [0.0, 7.7, 19.26], [2.57, 5.14, 19.26], [2.57, 7.7, 19.26], [0.0, 5.14, 21.6], [2.57, 7.7, 22.28], [0.0, 5.14, 24.86], [2.57, 7.7, 25.54], [2.58, 5.11, 27.95], [0.0, 7.7, 27.84], [0.01, 5.17, 28.36], [2.57, 7.71, 30.02], [0.03, 5.4, 31.05], [0.0, 10.29, 7.51], [2.56, 12.84, 8.25], [2.57, 10.27, 10.49], [5.13, 12.85, 10.49], [0.0, 10.28, 10.08], [2.57, 12.84, 12.98], [0.0, 10.27, 13.66], [2.57, 12.84, 16.24], [0.0, 10.27, 16.92], [0.0, 12.84, 19.26], [2.57, 10.27, 19.26], [2.57, 12.84, 19.26], [0.0, 10.27, 21.6], [2.57, 12.84, 22.28], [0.0, 10.27, 24.86], [2.57, 12.84, 25.54], [2.58, 10.29, 27.94], [0.0, 12.86, 28.12], [0.01, 10.23, 28.34], [2.56, 12.66, 30.17], [0.03, 10.01, 31.03], [3.26, 9.22, 53.0], [4.97, 9.22, 51.62], [2.42, 7.67, 51.66], [1.57, 9.22, 50.59], [4.15, 7.68, 50.55], [3.3, 9.22, 49.47], [0.76, 7.68, 49.48], [2.48, 7.67, 47.97], [5.04, 9.22, 47.98], [4.2, 7.68, 46.46], [1.63, 9.22, 46.46], [0.79, 7.68, 45.37], [3.36, 9.22, 45.37], [2.52, 7.67, 44.29], [5.09, 9.22, 44.29], [1.65, 9.22, 42.76], [4.22, 7.68, 42.76], [3.34, 9.22, 41.24], [0.77, 7.68, 41.24], [5.07, 9.22, 40.16], [2.5, 7.68, 40.16], [1.67, 9.22, 39.07], [4.24, 7.67, 39.07], [0.84, 7.67, 37.54], [3.4, 9.21, 37.53], [2.56, 7.68, 36.0], [0.0, 9.19, 36.0], [4.31, 7.68, 34.91], [1.72, 9.22, 34.92], [0.87, 7.67, 33.85], [3.5, 9.27, 33.84], [2.65, 7.68, 32.64], [3.26, 12.3, 53.0], [4.97, 12.3, 51.62], [2.42, 10.76, 51.66], [1.57, 12.3, 50.59], [4.15, 10.76, 50.55], [3.3, 12.3, 49.47], [0.76, 10.76, 49.48], [2.48, 10.75, 47.97], [5.04, 12.3, 47.98], [4.2, 10.76, 46.46], [1.63, 12.3, 46.46], [0.79, 10.76, 45.37], [3.36, 12.3, 45.37], [2.52, 10.76, 44.29], [5.09, 12.3, 44.29], [1.65, 12.3, 42.76], [4.22, 10.76, 42.76], [3.34, 12.3, 41.24], [0.77, 10.76, 41.24], [5.07, 12.3, 40.16], [2.5, 10.76, 40.16], [1.67, 12.3, 39.07], [4.24, 10.76, 39.07], [0.83, 10.75, 37.55], [3.39, 12.3, 37.55], [2.55, 10.76, 36.02], [5.12, 12.31, 36.04], [4.31, 10.76, 34.96], [1.71, 12.3, 34.95], [0.87, 10.76, 33.84], [3.49, 12.29, 33.95], [2.62, 10.9, 32.55], [3.26, 15.38, 53.0], [4.97, 15.38, 51.62], [2.42, 13.84, 51.66], [1.57, 15.38, 50.59], [4.15, 13.84, 50.55], [3.3, 15.38, 49.47], [0.76, 13.84, 49.48], [2.48, 13.84, 47.97], [5.04, 15.38, 47.98], [4.2, 13.84, 46.46], [1.63, 15.38, 46.46], [0.79, 13.84, 45.37], [3.36, 15.38, 45.37], [2.52, 13.84, 44.29], [5.09, 15.38, 44.29], [1.65, 15.38, 42.76], [4.22, 13.84, 42.76], [3.34, 15.38, 41.24], [0.77, 13.84, 41.24], [5.07, 15.38, 40.16], [2.5, 13.84, 40.16], [1.67, 15.38, 39.07], [4.24, 13.84, 39.07], [0.83, 13.84, 37.56], [3.4, 15.38, 37.54], [2.56, 13.84, 36.02], [0.02, 15.38, 36.01], [4.31, 13.84, 34.95], [1.73, 15.38, 34.93], [0.87, 13.86, 33.86], [3.5, 15.38, 33.8], [2.65, 13.71, 32.62], [3.26, 3.05, 53.0], [4.97, 3.05, 51.62], [2.42, 1.51, 51.66], [1.57, 3.05, 50.59], [4.15, 1.51, 50.55], [3.3, 3.05, 49.47], [0.76, 1.51, 49.48], [2.48, 1.51, 47.97], [5.04, 3.05, 47.98], [4.2, 1.51, 46.46], [1.63, 3.05, 46.46], [0.79, 1.51, 45.37], [3.36, 3.05, 45.37], [2.52, 1.51, 44.29], [5.09, 3.05, 44.29], [1.65, 3.05, 42.76], [4.22, 1.51, 42.76], [3.34, 3.05, 41.24], [0.77, 1.51, 41.24], [5.07, 3.05, 40.16], [2.5, 1.51, 40.16], [1.67, 3.05, 39.07], [4.24, 1.51, 39.07], [0.83, 1.51, 37.56], [3.39, 3.05, 37.55], [2.56, 1.51, 36.02], [5.12, 3.04, 36.04], [4.31, 1.51, 34.95], [1.71, 3.05, 34.95], [0.87, 1.49, 33.85], [3.49, 3.06, 33.95], [2.65, 1.64, 32.62], [3.26, 6.13, 53.0], [4.97, 6.13, 51.62], [2.42, 4.59, 51.66], [1.57, 6.13, 50.59], [4.15, 4.59, 50.55], [3.3, 6.13, 49.47], [0.76, 4.59, 49.48], [2.48, 4.59, 47.97], [5.04, 6.13, 47.98], [4.2, 4.59, 46.46], [1.63, 6.13, 46.46], [0.79, 4.59, 45.37], [3.36, 6.13, 45.37], [2.52, 4.59, 44.29], [5.09, 6.13, 44.29], [1.65, 6.13, 42.76], [4.22, 4.59, 42.76], [3.34, 6.13, 41.24], [0.77, 4.59, 41.24], [5.07, 6.13, 40.16], [2.5, 4.59, 40.16], [1.67, 6.13, 39.07], [4.24, 4.59, 39.07], [0.83, 4.6, 37.55], [3.4, 6.14, 37.53], [2.55, 4.59, 36.02], [0.0, 6.16, 36.0], [4.31, 4.59, 34.96], [1.72, 6.13, 34.92], [0.87, 4.6, 33.84], [3.5, 6.09, 33.83], [2.62, 4.44, 32.55]], "largest_force_eV_per_A": 0.013}, "notes_on_the_results": {"warnings": ["Alone, the slab of NaRhO₂ has states deep in its gap, as a face that isn't fully reconstructed does. Its bare levels, the dipole and the work may therefore be far from a real surface's, and so may the line-up where the crystals hardly bond."]}, "run_times": ["structure search with the learned potential PET-MAD and D3 (223 atoms): 310 s on 16 vCPUs (Intel Xeon).", "r²SCAN+rVV10 potentials and edges of a bulk crystal in our DFT code, 2 runs (4 to 7 atoms): 4 to 6 s each on 16 vCPUs (AMD EPYC).", "HSE06 band edges of a bulk crystal in our DFT code, 2 runs (4 to 7 atoms): 7 to 10 s each on 16 vCPUs (AMD EPYC).", "r²SCAN+rVV10 relaxation of a slab in our DFT code, 2 runs (160 to 223 atoms): 2,598 to 13,804 s each on 16 vCPUs (Intel Xeon).", "r²SCAN+rVV10 single point of a slab in our DFT code, 2 runs (160 to 223 atoms): 664 to 6,035 s each on 16 vCPUs (Intel Xeon).", "r²SCAN+rVV10 relaxation of a slab in our DFT code (63 atoms): 88 s on 16 vCPUs (AMD EPYC).", "r²SCAN+rVV10 single point of a slab in our DFT code (63 atoms): 43 s on 16 vCPUs (AMD EPYC)."]}